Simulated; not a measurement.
{"formula": "Fr6I5Cl", "space_group": "C2/m", "property": "orbital make-up of the electronic states", "method": {"name": "r²SCAN+rVV10, with Löwdin's projections of the states", "program": "our DFT code", "known_error": "In our tests on 61 crystals, our DFT code and VASP agreed within 0.05 eV on a centre and 1 point on a share nine times in ten, but another choice of orbitals often changes a share by 10 to 60% of itself, and typically moves a centre by 0.1 eV, or by 0.3 for an early metal's d and 0.7 for a metal's p."}, "notes": ["Our DFT code projects the states on free atoms' orbitals, made orthogonal by Löwdin's method, and our own script averages over energy, so counts and shares are approximate.", "A shell's centre is the mean energy of the middle 80% of its filled states, over all its element's atoms, and its marks are the means around their 10% and 90% points. Its count includes its share of the bonds, so a formally empty shell has one too.", "Energies are from the valence-band top, and states are counted down to −17 eV. A shell may have gaps between its marks, so its centre is a mean and needn't be a level. Weight in a distant band can pull a mark far out, and the centre too.", "The shares of the highest filled and the lowest empty state are means over any states that are degenerate with them. Those within 0.3 eV can differ, since a flatter band nearby can outweigh that state.", "These states are calculated without spin–orbit coupling, which would split I 5p.", "The remaining notes are on the crystal's structure and ground state.", "Nearly all the compounds of Fr from which the hull is built are copies of like elements' compounds, so a missing competing phase is likelier than usual.", "The gap of a halide in r²SCAN+rVV10 is typically 25 to 35% too narrow, by our tests.", "With spin–orbit coupling a gap in r²SCAN+rVV10 is usually too narrow, so it needn't be nearer the real one than the gap without."], "caution": "Some of these results are doubtful; see the notes after them.", "structure": {"cell": {"a": 9.423, "b": 16.322, "c": 9.414, "beta": 109.61}, "sites": [["Fr", "4i", 0.2693, 0, 0.7446], ["Fr", "8j", 0.2349, 0.3429, 0.7367], ["I", "2a", 0, 0, 0], ["I", "4g", 0, 0.3241, 0], ["I", "4h", 0, 0.164, 0.5], ["Cl", "2d", 0, 0.5, 0.5]], "relaxed_in": "r²SCAN+rVV10", "starting_structure": "a guess, made by putting other elements into another crystal's structure, with its cell estimated from like compounds, by learned potentials and a fit to DFT's volumes"}, "values": {"filled_shells": {"I 5p": {"electrons_per_atom": 5.7, "centre_eV": -0.31, "lower_mark_eV": -0.7, "upper_mark_eV": -0.1}, "Cl 3p": {"electrons_per_atom": 5.8, "centre_eV": -1.1, "lower_mark_eV": -1.1, "upper_mark_eV": -0.9}}, "shares_within_0.3_eV_of_the_valence_band_top_percent": {"I 5p": 95, "Cl 3p": 1, "the rest": 4}, "shares_within_0.3_eV_of_the_conduction_band_bottom_percent": {"I 5p": 2, "the rest": 98}, "shares_of_the_highest_filled_state_percent": {"I 5p": 97, "the rest": 3}, "shares_of_the_lowest_empty_state_percent": {"the rest": 100}}, "ground_state": {"method": "r²SCAN+rVV10", "program": "our DFT code", "energy_above_hull_meV_per_atom": 64, "magnetic_order": "none"}, "notes_on_the_results": {"notes": ["The rest of the states lies in shells that aren't named, such as most elements' outer s, or in no orbital, as between the atoms. At the conduction-band bottom it is so large that the named shells are a poor description. Most metals' empty p shells aren't projected on, so their neighbours' counts and shares take in part of that weight."]}, "run_times": {"this_property": ["Our DFT code, r²SCAN+rVV10 single point with density of states (12 atoms, 48 k-points, 7×7×7 k-mesh for the density of states): 1.8 min on 16 vCPUs (Intel Xeon)."]}}